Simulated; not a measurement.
{"material": "P6/mmm BaAg₅(10-10) on F-43m GaSb(110)", "family": "metals on semiconductors and insulators", "design": {"substrate": "GaSb", "film": "BaAg5", "fit": 1}, "method": "One abrupt interface between two stoichiometric slabs in vacuum, at 0 K, with the film strained to the substrate. Indices are on the axes of each space group's standard setting. Each crystal was relaxed beforehand in r²SCAN+rVV10 in VASP. The learned potential PET-MAD ranked its faces and endings, and with D3 chose the arrangement, and but for magnetic metals and some other magnets set the film's thinning and inner displacements and each slab's far face, which DFT holds as they are. r²SCAN+rVV10 in our DFT code (PAW, 480 eV, dipole correction) relaxed up to 6 Å on each side of the interface, and the same atoms of each slab alone, for up to three pairs of endings. The values are those of the pair with the highest work of separation less the cost of its two cuts, which is the potential's less what the bare slabs gain in DFT. Band edges are those of the unstrained bulk crystals in HSE06, plus any spin–orbit shift from r²SCAN in VASP, lined up by the atoms' potentials in each slab's middle, and followed to the interface along any field there.", "check_against_measurements": {"summary": "The barriers were compared with published measurements on 249 pairs, whatever face was measured and with a pair's two barriers related by its measured gap, and were 0.45 eV off for electrons and 0.53 for holes (root mean square), with the largest misses on wide gaps. Their differences between two substrates under one metal beat predicting none, though for electrons only narrowly without the gaps of over 5 eV, but those between two metals on one substrate didn't: they were 0.44 eV off against 0.38, though 70% of those measured at 0.2 eV or more had the right sign. The works were compared with those of 62 pairs, mostly from liquid drops on ceramics or glass and then raised by 28% (the median by which the solid metals' calculated surface energies exceed their liquids' measured surface tensions), and were 0.76 J/m² too high on average, most of all on nitrides, SiC and diamond, and their differences were worse than predicting none (1.04 against 0.54 J/m²). The dipole is unchecked. Where two metals' barriers were calculated to differ by 0.65 eV or more, the measured difference was typically a third of that, so a ranking of metals is the calculation's, and may not hold in real contacts. The 25 electron barriers that were calculated at 0.6 eV or less, with 1.5 eV or more for holes, were 0.5 eV too low on average. About a fifth of the library was added after this comparison: most of its magnets, ordered alloys and semimetals, every crystal of over 24 atoms, and those with Pr, Nd or a noble gas. Eleven electron barriers with those metals, seven of them Cr's, were then 0.77 eV off, or 0.43 without Cr on BN, which was 2.2 eV too low. Three more were stopped unfinished.", "properties": {"electron barrier": {"bar": "missed, with an error in a change of substrate of 0.63 eV, against a bar of 0.40 and 1.31 for predicting no change", "least_change_taken_as_resolved": "0.65 eV"}, "hole barrier": {"bar": "missed, with an error in a change of substrate of 0.80 eV, against a bar of 0.40 and 1.71 for predicting no change", "least_change_taken_as_resolved": "0.8 eV"}}, "failed": {"a barrier's change between two metals on one substrate": "an error of 0.44 eV, against a bar of 0.40 and 0.38 for predicting no change", "work of separation": "an error in a change of 1.04 J/m², against a bar of 0.45 and 0.54 for predicting no change"}}, "known_limit": "Against measurements of liquid metals on crystals with a gap, this method's works of separation did worse than predicting no change. They are those of ideal, clean faces, and can be many times the measured ones, above all on diamond, SiC and nitrides. Our DFT code often warns that a k-mesh, which is shifted off Γ, lacks the crystal's symmetry. For 107 bulk crystals with that warning, the HSE06 gaps were within 0.1 eV of VASP's. Its effect on the slabs is untested.", "warnings": ["Nothing tests how far the two crystals would react in time, or whether this interface could be grown. Other faces, endings or oxygen contents can give very different values."], "substrate": {"formula": "GaSb", "space_group": "F-43m", "lattice_lengths_A": [6.11, 6.11, 6.11], "face": "(110)", "cells_in_the_ending": 1, "outer_planes_before_relaxing": "GaSb, GaSb at 2.2 Å", "on_the_relaxed_bare_face": "each element's outermost atom lies at a depth of 0.0 Å for Sb and 0.8 Å for Ga", "hse06_gap_eV": 0.61, "r2scan_rvv10_gap_without_spin_orbit_coupling_eV": 0.49, "spin_orbit_coupling_included": true, "bare_ionisation_energy_eV": 4.56, "bare_electron_affinity_eV": 3.95}, "film": {"formula": "BaAg5", "space_group": "P6/mmm", "lattice_lengths_A": [5.825, 5.825, 4.541], "face": "(10-10)", "cells_in_the_ending": 1, "outer_planes_before_relaxing": "BaAg, Ag at 1.7 Å, Ag₂ at 2.5 Å", "on_the_relaxed_bare_face": "each element's outermost atom lies at a depth of 0.0 Å for Ba and 0.0 Å for Ag", "note": "The lattice lengths are the unstrained crystal's, and the bare levels the strained film's.", "bare_work_function_eV": 2.82}, "fit": "1 cell of BaAg₅(10-10) on 1 of GaSb(110), with [0001] along [1-10], in 26.4 Å² and 40 atoms; the film is strained by +4.9% and −4.9% in the plane and +0.5% along its normal", "values": {"electron_barrier_eV": 0.58, "hole_barrier_eV": 0.03, "work_of_separation_J_per_m2": 1.42, "shortest_distance_across_A": 2.84, "interface_dipole_eV": -1.7}, "standard_errors": {}, "definitions": {"electron_barrier_eV": "The substrate's conduction edge less the Fermi level.", "hole_barrier_eV": "The Fermi level less the substrate's valence edge.", "work_of_separation_J_per_m2": "The energy to part the interface into two relaxed slabs, with the film still strained.", "shortest_distance_across_A": "The shortest distance between an atom of the substrate and one of the film.", "interface_dipole_eV": "How far joining raises the film's levels against the substrate's, from where a common vacuum level puts them."}, "search": ["the learned potential PET-MAD, with D3's dispersion, relaxed 32 placings of 2 pairs of endings, and has a work of separation of 1.44 J/m² for this one", "GaSb ends, before relaxing and in one cell of its face, in GaSb, GaSb at 2.2 Å", "BaAg₅ ends, before relaxing and in one cell of its face, in BaAg, Ag at 1.7 Å, Ag₂ at 2.5 Å"], "other_endings": ["in the same DFT with BaAg₅ ending in Ag, Ag₂ at 0.8 Å, Ag at 1.7 Å, which ranks 0.21 J/m² behind: electron barrier 0.54 eV, hole barrier 0.07 eV, dipole −0.36 eV and work of separation 1.22 J/m², with a bare work function of 4.13 eV for BaAg₅ and Ag–Ga nearest across (its joined cell's furthest atom, of Ag, moved 0.18 Å)"], "bonding": "shortest distance across 2.84 Å (Ag–Ga, the film's atom first); contacts within 1.17 times their covalent radii and 0.7 Å of both atoms' shortest: Ag–Ga 7.6 per nm² at 2.84 Å, Ag–Sb 3.8 per nm² at 2.88 Å, Ba–Sb 7.6 per nm² at 3.41 Å", "structure": {"cell_A": [[4.32, 0.0, 0.0], [0.0, 6.11, 0.0], [0.0, 0.0, 50.4]], "symbols": "Ga Sb Ga Sb Ga Sb Ga Sb Ga Sb Ga Sb Ga Sb Ga Sb Ga Sb Ga Sb Ga Sb Ag Ag Ag Ag Ba Ag Ag Ag Ag Ag Ba Ag Ag Ag Ag Ag Ba Ag", "substrate_atoms": 22, "positions_from_the_learned_potential_A": [[4.31, 0.46, 7.32], [2.15, 1.74, 6.54], [2.16, 3.03, 8.88], [0.0, 4.57, 9.01], [0.0, 0.01, 11.15], [2.16, 1.55, 11.11], [2.16, 3.05, 13.29], [0.0, 4.58, 13.29], [0.0, 0.0, 15.45], [2.16, 1.53, 15.45], [2.16, 3.05, 17.61], [0.0, 4.58, 17.61], [0.0, 0.0, 19.77], [2.16, 1.53, 19.77], [2.16, 3.05, 21.93], [0.0, 4.58, 21.93], [4.32, 6.08, 24.14], [2.16, 1.5, 24.04], [2.17, 3.08, 26.13], [0.01, 4.58, 26.35], [0.01, 6.0, 28.67], [2.17, 1.54, 28.26], [0.01, 2.89, 43.86], [2.17, 1.43, 43.03], [2.17, 4.36, 43.03], [0.01, 5.95, 42.45], [0.01, 2.89, 40.61], [2.17, 5.95, 40.63], [0.01, 5.95, 38.93], [2.17, 4.42, 38.08], [2.17, 1.37, 38.09], [0.01, 2.89, 37.24], [0.01, 5.95, 35.55], [2.17, 2.89, 35.55], [0.01, 2.88, 33.85], [2.17, 1.36, 33.04], [2.17, 4.42, 33.05], [0.01, 5.97, 32.19], [0.0, 2.97, 30.47], [2.17, 5.85, 30.48]], "relaxed_positions_A": [[4.31, 0.46, 7.32], [2.15, 1.74, 6.54], [2.16, 3.03, 8.88], [0.0, 4.57, 9.01], [0.0, 0.01, 11.15], [2.16, 1.55, 11.11], [2.16, 3.05, 13.29], [0.0, 4.58, 13.29], [0.0, 0.0, 15.45], [2.16, 1.53, 15.45], [2.16, 3.05, 17.61], [0.0, 4.58, 17.61], [0.0, 0.0, 19.77], [2.16, 1.53, 19.77], [2.16, 3.05, 21.93], [0.0, 4.58, 21.93], [4.32, 6.1, 24.13], [2.16, 1.51, 24.05], [2.16, 3.09, 26.13], [0.0, 4.59, 26.34], [0.01, 5.99, 28.65], [2.16, 1.53, 28.26], [0.01, 2.92, 43.9], [2.17, 1.45, 43.07], [2.17, 4.38, 43.07], [0.01, 5.97, 42.49], [0.01, 2.91, 40.65], [2.17, 5.97, 40.67], [0.01, 5.97, 38.97], [2.17, 4.44, 38.12], [2.17, 1.39, 38.13], [0.01, 2.91, 37.28], [0.01, 5.97, 35.59], [2.17, 2.91, 35.59], [0.01, 2.88, 33.88], [2.17, 1.35, 33.06], [2.17, 4.42, 33.05], [0.01, 5.97, 32.2], [0.0, 2.96, 30.47], [2.17, 5.81, 30.48]], "largest_force_eV_per_A": 0.015}, "run_times": ["structure search with the learned potential PET-MAD and D3 (40 atoms): 123 s on 16 vCPUs (AMD EPYC).", "r²SCAN+rVV10 potentials and edges of a bulk crystal in our DFT code (2 atoms): 4 s on 16 vCPUs (AMD EPYC).", "HSE06 band edges of a bulk crystal in our DFT code (2 atoms): 8 s on 16 vCPUs (AMD EPYC).", "r²SCAN+rVV10 relaxation of a slab in our DFT code, 5 runs (18 to 40 atoms): 19 to 132 s each on 16 vCPUs (AMD EPYC, Intel Xeon).", "r²SCAN+rVV10 single point of a slab in our DFT code, 5 runs (18 to 40 atoms): 37 to 133 s each on 16 vCPUs (Intel Xeon)."]}